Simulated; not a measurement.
{"series": "Selective deposition: MoOF₄ [tetrafluorooxomolybdenum] on a layer of SiMe₂(NMe₂)₂ [bis(dimethylamino)dimethylsilane] on each surface", "what_changes": "the surface", "about": "These values are gathered from the members' own records, and the series may have further members that aren't given here. A pair of members is compared in the methods that have both. The methods disagree on it if two put it in opposite orders, each by more than any stated margin, and it's otherwise too close to tell if one is within that margin. Signs are counted likewise. A percentage is null where the mean size is within the margin. Agreement between methods doesn't show that they're right.", "quantities": [{"quantity": "the whole precursor's adsorption energy on the full layer, in eV", "methods_and_checks": ["Plane-wave PAW DFT on slabs in the DFT code. Learned potentials proposed the structures, r²SCAN+rVV10 converged them, and any other method is a single point on those. Energies have no zero-point terms. Each member has the fastest of its searched reactions, by transition-state theory at 250 °C and 10 Pa, so the sort can change along the series. A product can fall back until its by-product leaves, or until a further step uses it up, which is assumed to take a second. An H atom that splits off an arriving molecule on a metal is assumed not to return. The layer is one packing in a small periodic cell, on an ideal slab, and a missing molecule repeats in every cell. A real layer has a range of gaps, and boundaries and dirt, and can spread aside to make room. A co-reactant can also change it, as by hydrolysing a silane's remaining ligands. So these numbers don't say whether a real film grows. No barrier in a layer has been checked against a measurement. Forty cases on layers were searched again, from another seed and with twice the effort. In r²SCAN+rVV10, 76 bound states moved by 0.06 eV on average (5% of the binding), and three were lower by 0.2 to 0.9 eV. 126 reactions' tops moved by 0.15 eV (13% of their mean distance from the gas's level): 12 were lower by 0.2 to 1.3 eV, and 14 higher by 0.2 to 1.0. So the fastest rate at 250 °C moved over a hundredfold on 17 of 75 faces. Both searches share their potentials and their rules for sites, and can miss the same path. These are calculated steps on ideal slabs, and no forecast of whether or where a film grows, even where the methods agree. A rule that we built on such steps called 22 of 50 published cases of selective deposition rightly (44%), where always saying “no selectivity” gets 25."], "members": [{"member": "amorphous Al₂O₃ with 7.2 OH per nm²", "r²SCAN+rVV10": -1.44, "rev-vdW-DF2": -1.07, "optB88-vdW": -1.34, "HSE06-D3(BJ)": -1.38}, {"member": "amorphous SiO₂ with 4.1 OH per nm²", "r²SCAN+rVV10": -1.11, "rev-vdW-DF2": -0.91, "optB88-vdW": -1.06, "HSE06-D3(BJ)": -0.97}, {"member": "bare Mo(110)", "r²SCAN+rVV10": -4.01, "rev-vdW-DF2": -3.33, "optB88-vdW": -3.56}, {"member": "bare TiN(100)", "r²SCAN+rVV10": -5.0, "rev-vdW-DF2": -4.18, "optB88-vdW": -4.51}, {"member": "bare W(110)", "r²SCAN+rVV10": -1.73, "rev-vdW-DF2": -1.23, "optB88-vdW": -1.46}], "agreement": {"margin": 0.1, "all methods": {"on_each_member's_sign": {"agree": 5, "disagree": 0}, "on_each_pair's_order": {"agree": 10, "disagree": 0}}, "rev-vdW-DF2 against r²SCAN+rVV10": {"on_each_member's_sign": {"agree": 5, "disagree": 0}, "on_each_pair's_order": {"agree": 10, "disagree": 0}, "mean_difference": 0.514, "mean_absolute_difference_as_percent_of_the_mean_size": 19.3, "mean_absolute_difference_in_changes_between_members_as_percent_of_their_mean_size": 15.0}, "optB88-vdW against r²SCAN+rVV10": {"on_each_member's_sign": {"agree": 5, "disagree": 0}, "on_each_pair's_order": {"agree": 10, "disagree": 0}, "mean_difference": 0.272, "mean_absolute_difference_as_percent_of_the_mean_size": 10.2, "mean_absolute_difference_in_changes_between_members_as_percent_of_their_mean_size": 11.9}, "HSE06-D3(BJ) against r²SCAN+rVV10": {"on_each_member's_sign": {"agree": 2, "disagree": 0}, "on_each_pair's_order": {"agree": 1, "disagree": 0}, "mean_difference": 0.1, "mean_absolute_difference_as_percent_of_the_mean_size": 7.8, "mean_absolute_difference_in_changes_between_members_as_percent_of_their_mean_size": 24.2}}}, {"quantity": "the energy of the fastest reaction's top on the full layer, from the reactants, in eV", "methods_and_checks": ["Plane-wave PAW DFT on slabs in the DFT code. Learned potentials proposed the structures, r²SCAN+rVV10 converged them, and any other method is a single point on those. Energies have no zero-point terms. Each member has the fastest of its searched reactions, by transition-state theory at 250 °C and 10 Pa, so the sort can change along the series. A product can fall back until its by-product leaves, or until a further step uses it up, which is assumed to take a second. An H atom that splits off an arriving molecule on a metal is assumed not to return. The layer is one packing in a small periodic cell, on an ideal slab, and a missing molecule repeats in every cell. A real layer has a range of gaps, and boundaries and dirt, and can spread aside to make room. A co-reactant can also change it, as by hydrolysing a silane's remaining ligands. So these numbers don't say whether a real film grows. No barrier in a layer has been checked against a measurement. Forty cases on layers were searched again, from another seed and with twice the effort. In r²SCAN+rVV10, 76 bound states moved by 0.06 eV on average (5% of the binding), and three were lower by 0.2 to 0.9 eV. 126 reactions' tops moved by 0.15 eV (13% of their mean distance from the gas's level): 12 were lower by 0.2 to 1.3 eV, and 14 higher by 0.2 to 1.0. So the fastest rate at 250 °C moved over a hundredfold on 17 of 75 faces. Both searches share their potentials and their rules for sites, and can miss the same path. These are calculated steps on ideal slabs, and no forecast of whether or where a film grows, even where the methods agree. A rule that we built on such steps called 22 of 50 published cases of selective deposition rightly (44%), where always saying “no selectivity” gets 25."], "members": [{"member": "amorphous Al₂O₃ with 7.2 OH per nm²", "note": "O–H* + MoOF₄ → O–MoOF₃* + HF. Somewhere on its path other bonds changed too, or an inhibitor was pushed up.", "r²SCAN+rVV10": -0.96, "rev-vdW-DF2": -0.73, "optB88-vdW": -0.93, "HSE06-D3(BJ)": -0.84}, {"member": "amorphous SiO₂ with 4.1 OH per nm²", "note": "O–H* + MoOF₄ → O–MoOF₃* + HF.", "r²SCAN+rVV10": 0.02, "rev-vdW-DF2": 0.34, "optB88-vdW": 0.11, "HSE06-D3(BJ)": 0.25}, {"member": "bare Mo(110)", "note": "MoOF₄ → MoOF₃* + F*. Somewhere on its path inhibitors have moved across the face, with no barrier calculated for that.", "r²SCAN+rVV10": -3.69, "rev-vdW-DF2": -3.07, "optB88-vdW": -3.32}, {"member": "bare TiN(100)", "note": "MoOF₄ → MoOF₃* + F*.", "r²SCAN+rVV10": -3.75, "rev-vdW-DF2": -2.93, "optB88-vdW": -3.31}, {"member": "bare W(110)", "note": "MoOF₄ → MoF₄* + O*. Its top is a constrained structure, and no saddle.", "r²SCAN+rVV10": -1.57, "rev-vdW-DF2": -1.0, "optB88-vdW": -1.26}], "agreement": {"margin": 0.1, "all methods": {"on_each_member's_sign": {"agree": 4, "disagree": 0, "too_close_to_tell": 1}, "on_each_pair's_order": {"agree": 9, "disagree": 0, "too_close_to_tell": 1}}, "rev-vdW-DF2 against r²SCAN+rVV10": {"on_each_member's_sign": {"agree": 4, "disagree": 0, "too_close_to_tell": 1}, "on_each_pair's_order": {"agree": 9, "disagree": 0, "too_close_to_tell": 1}, "mean_difference": 0.512, "mean_absolute_difference_as_percent_of_the_mean_size": 25.6, "mean_absolute_difference_in_changes_between_members_as_percent_of_their_mean_size": 14.4}, "optB88-vdW against r²SCAN+rVV10": {"on_each_member's_sign": {"agree": 4, "disagree": 0, "too_close_to_tell": 1}, "on_each_pair's_order": {"agree": 9, "disagree": 0, "too_close_to_tell": 1}, "mean_difference": 0.248, "mean_absolute_difference_as_percent_of_the_mean_size": 12.4, "mean_absolute_difference_in_changes_between_members_as_percent_of_their_mean_size": 10.7}, "HSE06-D3(BJ) against r²SCAN+rVV10": {"on_each_member's_sign": {"agree": 1, "disagree": 0, "too_close_to_tell": 1}, "on_each_pair's_order": {"agree": 1, "disagree": 0}, "mean_difference": 0.175, "mean_absolute_difference_as_percent_of_the_mean_size": 35.7, "mean_absolute_difference_in_changes_between_members_as_percent_of_their_mean_size": 11.2}}}, {"quantity": "the whole precursor's adsorption energy on the layer with one molecule missing, in eV", "methods_and_checks": ["Plane-wave PAW DFT on slabs in the DFT code. Learned potentials proposed the structures, r²SCAN+rVV10 converged them, and any other method is a single point on those. Energies have no zero-point terms. Each member has the fastest of its searched reactions, by transition-state theory at 250 °C and 10 Pa, so the sort can change along the series. A product can fall back until its by-product leaves, or until a further step uses it up, which is assumed to take a second. An H atom that splits off an arriving molecule on a metal is assumed not to return. The layer is one packing in a small periodic cell, on an ideal slab, and a missing molecule repeats in every cell. A real layer has a range of gaps, and boundaries and dirt, and can spread aside to make room. A co-reactant can also change it, as by hydrolysing a silane's remaining ligands. So these numbers don't say whether a real film grows. No barrier in a layer has been checked against a measurement. Forty cases on layers were searched again, from another seed and with twice the effort. In r²SCAN+rVV10, 76 bound states moved by 0.06 eV on average (5% of the binding), and three were lower by 0.2 to 0.9 eV. 126 reactions' tops moved by 0.15 eV (13% of their mean distance from the gas's level): 12 were lower by 0.2 to 1.3 eV, and 14 higher by 0.2 to 1.0. So the fastest rate at 250 °C moved over a hundredfold on 17 of 75 faces. Both searches share their potentials and their rules for sites, and can miss the same path. These are calculated steps on ideal slabs, and no forecast of whether or where a film grows, even where the methods agree. A rule that we built on such steps called 22 of 50 published cases of selective deposition rightly (44%), where always saying “no selectivity” gets 25."], "members": [{"member": "amorphous Al₂O₃ with 7.2 OH per nm²", "r²SCAN+rVV10": -1.57, "rev-vdW-DF2": -1.33, "optB88-vdW": -1.48, "HSE06-D3(BJ)": -1.58}, {"member": "amorphous SiO₂ with 4.1 OH per nm²", "note": "No sound bound state of the whole precursor was found."}, {"member": "bare Mo(110)", "r²SCAN+rVV10": -4.54, "rev-vdW-DF2": -3.88, "optB88-vdW": -4.06}, {"member": "bare TiN(100)", "r²SCAN+rVV10": -5.46, "rev-vdW-DF2": -4.67, "optB88-vdW": -4.95}, {"member": "bare W(110)", "r²SCAN+rVV10": -4.59, "rev-vdW-DF2": -3.99, "optB88-vdW": -4.08}], "agreement": {"margin": 0.1, "all methods": {"on_each_member's_sign": {"agree": 4, "disagree": 0}, "on_each_pair's_order": {"agree": 5, "disagree": 0, "too_close_to_tell": 1}}, "rev-vdW-DF2 against r²SCAN+rVV10": {"on_each_member's_sign": {"agree": 4, "disagree": 0}, "on_each_pair's_order": {"agree": 5, "disagree": 0, "too_close_to_tell": 1}, "mean_difference": 0.573, "mean_absolute_difference_as_percent_of_the_mean_size": 14.2, "mean_absolute_difference_in_changes_between_members_as_percent_of_their_mean_size": 14.6}, "optB88-vdW against r²SCAN+rVV10": {"on_each_member's_sign": {"agree": 4, "disagree": 0}, "on_each_pair's_order": {"agree": 5, "disagree": 0, "too_close_to_tell": 1}, "mean_difference": 0.398, "mean_absolute_difference_as_percent_of_the_mean_size": 9.8, "mean_absolute_difference_in_changes_between_members_as_percent_of_their_mean_size": 11.0}}}, {"quantity": "the energy of the fastest reaction's top on the layer with one molecule missing, from the reactants, in eV", "methods_and_checks": ["Plane-wave PAW DFT on slabs in the DFT code. Learned potentials proposed the structures, r²SCAN+rVV10 converged them, and any other method is a single point on those. Energies have no zero-point terms. Each member has the fastest of its searched reactions, by transition-state theory at 250 °C and 10 Pa, so the sort can change along the series. A product can fall back until its by-product leaves, or until a further step uses it up, which is assumed to take a second. An H atom that splits off an arriving molecule on a metal is assumed not to return. The layer is one packing in a small periodic cell, on an ideal slab, and a missing molecule repeats in every cell. A real layer has a range of gaps, and boundaries and dirt, and can spread aside to make room. A co-reactant can also change it, as by hydrolysing a silane's remaining ligands. So these numbers don't say whether a real film grows. No barrier in a layer has been checked against a measurement. Forty cases on layers were searched again, from another seed and with twice the effort. In r²SCAN+rVV10, 76 bound states moved by 0.06 eV on average (5% of the binding), and three were lower by 0.2 to 0.9 eV. 126 reactions' tops moved by 0.15 eV (13% of their mean distance from the gas's level): 12 were lower by 0.2 to 1.3 eV, and 14 higher by 0.2 to 1.0. So the fastest rate at 250 °C moved over a hundredfold on 17 of 75 faces. Both searches share their potentials and their rules for sites, and can miss the same path. These are calculated steps on ideal slabs, and no forecast of whether or where a film grows, even where the methods agree. A rule that we built on such steps called 22 of 50 published cases of selective deposition rightly (44%), where always saying “no selectivity” gets 25."], "members": [{"member": "amorphous Al₂O₃ with 7.2 OH per nm²", "note": "O–H* + MoOF₄ → O–MoOF₃* + HF. Somewhere on its path other bonds changed too, or an inhibitor was pushed up.", "r²SCAN+rVV10": -1.04, "rev-vdW-DF2": -0.76, "optB88-vdW": -0.98, "HSE06-D3(BJ)": -0.9}, {"member": "amorphous SiO₂ with 4.1 OH per nm²", "note": "O–H* + MoOF₄ → O–MoOF₃* + HF.", "r²SCAN+rVV10": -0.1, "rev-vdW-DF2": 0.15, "optB88-vdW": -0.04, "HSE06-D3(BJ)": 0.05}, {"member": "bare Mo(110)", "note": "MoOF₄ → MoOF₃* + F*.", "r²SCAN+rVV10": -4.38, "rev-vdW-DF2": -3.81, "optB88-vdW": -3.98}, {"member": "bare TiN(100)", "note": "No further reaction was searched, since in the learned potential the precursor reacts freely with the face itself. The products of scission of its Mo–F bond didn't keep their bonds as DFT relaxed them."}, {"member": "bare W(110)", "note": "MoOF₄ → MoF₄* + O*.", "r²SCAN+rVV10": -4.62, "rev-vdW-DF2": -3.93, "optB88-vdW": -4.04}], "agreement": {"margin": 0.1, "all methods": {"on_each_member's_sign": {"agree": 3, "disagree": 0, "too_close_to_tell": 1}, "on_each_pair's_order": {"agree": 5, "disagree": 0, "too_close_to_tell": 1}}, "rev-vdW-DF2 against r²SCAN+rVV10": {"on_each_member's_sign": {"agree": 3, "disagree": 0, "too_close_to_tell": 1}, "on_each_pair's_order": {"agree": 6, "disagree": 0}, "mean_difference": 0.447, "mean_absolute_difference_as_percent_of_the_mean_size": 17.7, "mean_absolute_difference_in_changes_between_members_as_percent_of_their_mean_size": 9.5}, "optB88-vdW against r²SCAN+rVV10": {"on_each_member's_sign": {"agree": 3, "disagree": 0, "too_close_to_tell": 1}, "on_each_pair's_order": {"agree": 5, "disagree": 0, "too_close_to_tell": 1}, "mean_difference": 0.275, "mean_absolute_difference_as_percent_of_the_mean_size": 10.8, "mean_absolute_difference_in_changes_between_members_as_percent_of_their_mean_size": 11.2}, "HSE06-D3(BJ) against r²SCAN+rVV10": {"on_each_member's_sign": {"agree": 1, "disagree": 0, "too_close_to_tell": 1}, "on_each_pair's_order": {"agree": 1, "disagree": 0}, "mean_difference": 0.145, "mean_absolute_difference_as_percent_of_the_mean_size": 25.4, "mean_absolute_difference_in_changes_between_members_as_percent_of_their_mean_size": 1.1}}}]}